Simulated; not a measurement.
{"material": "R-3c TeO₃(01-12) on R-3m NaHF₂(01-12)", "family": "junctions of semiconductors and insulators", "design": {"substrate": "NaHF2", "film": "TeO3", "fit": 1}, "method": "One abrupt interface between two stoichiometric slabs in vacuum, at 0 K, with the film strained to the substrate. Each crystal was relaxed beforehand in r²SCAN+rVV10 in VASP. The learned potential PET-MAD ranked its faces and endings, and with D3 chose the arrangement, and but for a ferromagnet set the film's thinning and inner displacements and each slab's far face, which DFT holds as they are. r²SCAN+rVV10 in our DFT code (PAW, 480 eV, dipole correction) relaxed up to 6 Å on each side of the interface, and the same atoms of each slab alone, for up to three pairs of endings. The values are those of the pair with the highest work of separation less what its two cuts cost in the potential. Band edges are those of the unstrained bulk crystals in HSE06, plus any spin–orbit shift from r²SCAN in VASP, lined up by the atoms' potentials in each slab's middle, and followed to the interface along any field there.", "check_against_measurements": {"summary": "The valence offsets were compared with published measurements on 103 pairs, whatever face was measured, and the conduction offsets on 40, many of them derived from measured gaps. They were 0.91 and 0.93 eV off (root mean square). Half of the valence offsets were within 0.38 eV, but 19 missed by over 1 eV, and the worst by 3.9 eV. Sorted afterwards, those with a face that is said to be made neutral by a partly filled plane, or with a warning of a field, did no better than predicting no change, and those with a gap of over 6 eV were about 1.2 eV off. The work and the dipole are unchecked. About a fifth of the library was added after this comparison: most of its magnets, ordered alloys and semimetals, every crystal of over 24 atoms, and those with Pr, Nd or a noble gas.", "properties": {"valence offset": {"bar": "missed, with a mean error in a change of 0.92 eV, against a bar of 0.35 and 1.76 for predicting no change", "least_change_taken_as_resolved": "0.95 eV"}, "conduction offset": {"bar": "missed, with a mean error in a change of 0.70 eV, against a bar of 0.35 and 1.42 for predicting no change", "least_change_taken_as_resolved": "0.95 eV"}}}, "warnings": ["Nothing tests whether the two crystals would react, or whether this interface could be grown. Other faces, endings or oxygen contents can give very different values."], "caution": "Some of these results are doubtful; see the notes after them.", "substrate": {"formula": "NaHF2", "space_group": "R-3m", "lattice_lengths_A": [3.359, 3.359, 13.72], "face": "(01-12)", "cells_in_the_ending": 1, "outer_planes_before_relaxing": "F, NaH at 0.4 Å, F at 0.9 Å, F at 2.7 Å", "hse06_gap_eV": 9.41, "spin_orbit_coupling_included": false, "bare_ionisation_energy_eV": 9.85, "bare_electron_affinity_eV": 0.44}, "film": {"formula": "TeO3", "space_group": "R-3c", "lattice_lengths_A": [4.883, 4.883, 13.041], "face": "(01-12)", "cells_in_the_ending": 1, "outer_planes_before_relaxing": "O, O₂ at 1.3 Å, Te₂ at 1.8 Å, O₂ at 2.3 Å", "hse06_gap_eV": 3.15, "spin_orbit_coupling_included": true, "bare_ionisation_energy_eV": 11.23, "bare_electron_affinity_eV": 8.09}, "fit": "2 cells of TeO₃(01-12) on 3 of NaHF₂(01-12), with [2-1-10] along [01-1-1], in 50.1 Å² and 180 atoms; the film is strained by +1.7% and −2.8% in the plane and −0.1% along its normal", "values": {"valence_offset_eV": 0.5, "conduction_offset_eV": -5.76, "work_of_separation_J_per_m2": 1.42, "shortest_distance_across_A": 1.24, "interface_dipole_eV": 1.89, "alignment": "straddling (type I), with the lower conduction edge in TeO₃ and the higher valence edge in TeO₃"}, "standard_errors": {}, "definitions": {"valence_offset_eV": "The film's valence edge less the substrate's.", "conduction_offset_eV": "The film's conduction edge less the substrate's.", "work_of_separation_J_per_m2": "The energy to part the interface into two relaxed slabs, with the film still strained.", "shortest_distance_across_A": "The shortest distance between an atom of the substrate and one of the film.", "interface_dipole_eV": "How far joining raises the film's levels against the substrate's, from where a common vacuum level puts them."}, "search": ["the learned potential PET-MAD, with D3's dispersion, relaxed 32 placings, and has a work of separation of 1.52 J/m² for this one", "NaHF₂ ends, before relaxing and in one cell of its face, in F, NaH at 0.4 Å, F at 0.9 Å, F at 2.7 Å", "TeO₃ ends, before relaxing and in one cell of its face, in O, O₂ at 1.3 Å, Te₂ at 1.8 Å, O₂ at 2.3 Å"], "other_endings": [], "bonding": "shortest distance across 1.24 Å (O–H, the film's atom first); contacts within 1.17 times their covalent radii and 0.7 Å of both atoms' shortest: Te–F 4.0 per nm² at 1.90–1.91 Å, O–Na 10.0 per nm² at 2.27–2.71 Å", "structure": {"cell_A": [[0.0, 4.968, 0.0], [-10.077, 0.0, 0.0], [0.0, 0.0, 53.76]], "symbols": "F Na H F F Na H F F Na H F F Na H F F Na H F F Na H F F Na H F F Na H F F Na H F F Na H F F Na H F F Na H F F Na H F F Na H F F Na H F F Na H F F Na H F F Na H F F Na H F F Na H F F Na H F O O O Te Te O O O O O O Te Te O O O O O O Te Te O O O O O O Te Te O O O O O O Te Te O O O O O O Te Te O O O O O O Te Te O O O O O O Te Te O O O O O O Te Te O O O O O O Te Te O O O O O O Te Te O O O O O O Te Te O O O", "substrate_atoms": 84, "positions_from_the_learned_potential_A": [[-5.04, 1.58, 7.2], [-3.36, 2.96, 7.64], [-5.04, 0.56, 7.56], [-5.04, 4.42, 7.97], [-3.36, 2.78, 9.88], [-5.04, 4.23, 10.28], [-3.36, 1.74, 10.32], [-3.36, 0.69, 10.75], [-5.04, 3.95, 12.56], [-3.36, 0.42, 13.01], [-5.04, 2.91, 13.01], [-5.04, 1.86, 13.45], [-3.36, 0.12, 15.24], [-5.04, 1.56, 15.68], [-3.36, 4.04, 15.68], [-6.72, 3.0, 16.13], [-5.04, 1.26, 17.92], [-3.36, 2.7, 18.36], [-5.04, 0.21, 18.36], [-5.04, 4.13, 18.8], [-3.42, 2.5, 20.64], [-5.03, 4.04, 21.17], [-3.38, 1.52, 21.19], [-6.68, 0.46, 20.81], [-4.88, 3.68, 23.46], [-6.95, 3.27, 23.98], [-4.27, 3.1, 24.42], [-6.09, 1.33, 25.15], [-1.68, 1.58, 7.2], [-0.0, 2.96, 7.64], [-1.68, 0.56, 7.56], [-1.68, 4.42, 7.97], [-0.0, 2.78, 9.88], [-1.68, 4.23, 10.28], [-0.0, 1.74, 10.32], [-0.0, 0.69, 10.75], [-1.68, 3.95, 12.56], [-0.0, 0.42, 13.01], [-1.68, 2.91, 13.01], [-1.68, 1.86, 13.45], [-0.0, 0.12, 15.24], [-1.68, 1.56, 15.68], [-0.0, 4.04, 15.68], [-3.36, 3.0, 16.13], [-1.68, 1.26, 17.92], [-0.0, 2.7, 18.36], [-1.68, 0.21, 18.36], [-1.68, 4.13, 18.8], [-0.2, 2.35, 20.62], [-1.77, 3.9, 21.13], [-0.15, 1.37, 21.16], [-3.35, 0.53, 21.76], [-1.9, 3.56, 23.53], [-3.58, 0.49, 24.02], [-2.45, 3.08, 24.22], [-1.18, 1.24, 25.14], [-8.4, 1.58, 7.2], [-6.72, 2.96, 7.64], [-8.4, 0.56, 7.56], [-8.4, 4.42, 7.97], [-6.72, 2.78, 9.88], [-8.4, 4.23, 10.28], [-6.72, 1.74, 10.32], [-6.72, 0.69, 10.75], [-8.4, 3.95, 12.56], [-6.72, 0.42, 13.01], [-8.4, 2.91, 13.01], [-8.4, 1.86, 13.45], [-6.72, 0.12, 15.24], [-8.4, 1.56, 15.68], [-6.72, 4.04, 15.68], [-10.08, 3.0, 16.13], [-8.4, 1.26, 17.92], [-6.72, 2.7, 18.36], [-8.4, 0.21, 18.36], [-8.4, 4.13, 18.8], [-6.62, 2.68, 20.57], [-8.39, 3.97, 21.12], [-6.67, 1.53, 20.76], [-0.17, 0.31, 21.65], [-8.34, 2.23, 22.59], [-9.88, 4.33, 23.97], [-8.18, 1.2, 22.87], [-7.99, 0.06, 23.21], [-4.43, 1.31, 46.56], [-3.57, 3.91, 45.28], [-6.11, 4.6, 45.38], [-4.5, 0.67, 44.89], [-7.04, 3.17, 44.53], [-5.43, 2.25, 44.15], [-7.87, 1.48, 44.25], [-7.19, 3.95, 42.84], [-4.67, 4.96, 43.01], [-6.45, 1.57, 41.67], [-3.92, 2.31, 41.7], [-7.36, 3.16, 41.09], [-4.83, 0.68, 41.18], [-8.24, 4.8, 40.64], [-5.74, 4.04, 40.6], [-4.92, 1.39, 39.35], [-7.55, 2.46, 39.35], [-4.23, 4.02, 38.06], [-6.72, 4.77, 38.1], [-5.11, 0.68, 37.58], [-7.63, 3.16, 37.58], [-6.0, 2.31, 37.1], [-3.5, 1.56, 37.06], [-7.72, 3.87, 35.8], [-5.31, 4.94, 35.81], [-7.03, 1.54, 34.51], [-4.49, 2.28, 34.55], [-7.91, 3.17, 34.03], [-5.4, 0.68, 34.03], [-3.76, 4.8, 33.55], [-6.3, 4.04, 33.51], [-5.48, 1.39, 32.26], [-8.11, 2.46, 32.26], [-4.8, 4.02, 30.97], [-7.29, 4.77, 31.01], [-5.67, 0.69, 30.49], [-8.2, 3.16, 30.47], [-6.59, 2.28, 29.94], [-4.06, 1.56, 29.92], [-8.35, 3.88, 28.64], [-5.81, 4.93, 28.69], [-7.59, 1.56, 27.48], [-5.11, 2.33, 27.38], [-8.56, 3.15, 26.87], [-6.02, 0.68, 26.96], [-4.42, 4.79, 26.3], [-6.92, 4.1, 26.31], [-3.54, 2.6, 25.05], [-9.47, 1.31, 46.56], [-8.61, 3.91, 45.28], [-1.07, 4.6, 45.38], [-9.54, 0.67, 44.89], [-2.0, 3.17, 44.53], [-0.39, 2.25, 44.15], [-2.83, 1.48, 44.25], [-2.16, 3.95, 42.84], [-9.71, 4.96, 43.01], [-1.41, 1.57, 41.67], [-8.96, 2.31, 41.7], [-2.32, 3.16, 41.09], [-9.86, 0.68, 41.18], [-3.2, 4.8, 40.64], [-0.7, 4.04, 40.6], [-9.96, 1.39, 39.35], [-2.51, 2.46, 39.35], [-9.27, 4.02, 38.06], [-1.69, 4.77, 38.1], [-0.08, 0.68, 37.58], [-2.6, 3.16, 37.58], [-0.96, 2.31, 37.1], [-8.54, 1.56, 37.06], [-2.68, 3.87, 35.8], [-0.27, 4.94, 35.81], [-1.99, 1.54, 34.51], [-9.53, 2.28, 34.55], [-2.88, 3.17, 34.03], [-0.36, 0.68, 34.03], [-8.8, 4.8, 33.55], [-1.27, 4.04, 33.51], [-0.44, 1.39, 32.26], [-3.07, 2.46, 32.26], [-9.83, 4.02, 30.97], [-2.25, 4.77, 31.01], [-0.63, 0.68, 30.5], [-3.16, 3.16, 30.48], [-1.56, 2.28, 29.95], [-9.09, 1.53, 29.93], [-3.31, 3.89, 28.68], [-0.82, 4.92, 28.71], [-2.62, 1.54, 27.39], [-0.13, 2.35, 27.52], [-3.47, 3.19, 26.92], [-0.95, 0.72, 26.99], [-9.46, 4.84, 26.37], [-1.88, 4.1, 26.35], [-8.77, 2.61, 25.15]], "relaxed_positions_A": [[-5.04, 1.58, 7.2], [-3.36, 2.96, 7.64], [-5.04, 0.56, 7.56], [-5.04, 4.42, 7.97], [-3.36, 2.78, 9.88], [-5.04, 4.23, 10.28], [-3.36, 1.74, 10.32], [-3.36, 0.69, 10.75], [-5.04, 3.95, 12.56], [-3.36, 0.42, 13.01], [-5.04, 2.91, 13.01], [-5.04, 1.86, 13.45], [-3.36, 0.12, 15.24], [-5.04, 1.56, 15.68], [-3.36, 4.04, 15.68], [-6.72, 3.0, 16.13], [-5.04, 1.26, 17.92], [-3.36, 2.7, 18.36], [-5.04, 0.21, 18.36], [-5.04, 4.13, 18.8], [-3.4, 2.45, 20.67], [-4.99, 4.02, 21.06], [-3.37, 1.48, 21.18], [-6.64, 0.42, 21.01], [-4.89, 3.68, 23.53], [-6.99, 3.26, 23.92], [-4.34, 3.15, 24.33], [-6.06, 1.33, 25.17], [-1.68, 1.58, 7.2], [-0.0, 2.96, 7.64], [-1.68, 0.56, 7.56], [-1.68, 4.42, 7.97], [-0.0, 2.78, 9.88], [-1.68, 4.23, 10.28], [-0.0, 1.74, 10.32], [-0.0, 0.69, 10.75], [-1.68, 3.95, 12.56], [0.0, 0.42, 13.01], [-1.68, 2.91, 13.01], [-1.68, 1.86, 13.45], [0.0, 0.12, 15.24], [-1.68, 1.56, 15.68], [0.0, 4.04, 15.68], [-3.36, 3.0, 16.13], [-1.68, 1.26, 17.92], [0.0, 2.7, 18.36], [-1.68, 0.21, 18.36], [-1.68, 4.13, 18.8], [-0.23, 2.27, 20.62], [-1.75, 3.89, 21.06], [-0.16, 1.32, 21.14], [-3.34, 0.46, 21.76], [-1.94, 3.55, 23.54], [-3.47, 0.49, 23.98], [-2.47, 3.09, 24.26], [-1.14, 1.22, 25.17], [-8.4, 1.58, 7.2], [-6.72, 2.96, 7.64], [-8.4, 0.56, 7.56], [-8.4, 4.42, 7.97], [-6.72, 2.78, 9.88], [-8.4, 4.23, 10.28], [-6.72, 1.74, 10.32], [-6.72, 0.69, 10.75], [-8.4, 3.95, 12.56], [-6.72, 0.42, 13.01], [-8.4, 2.91, 13.01], [-8.4, 1.86, 13.45], [-6.72, 0.12, 15.24], [-8.4, 1.56, 15.68], [-6.72, 4.04, 15.68], [-10.08, 3.0, 16.13], [-8.4, 1.26, 17.92], [-6.72, 2.7, 18.36], [-8.4, 0.21, 18.36], [-8.4, 4.13, 18.8], [-6.61, 2.64, 20.63], [-8.38, 3.96, 21.07], [-6.65, 1.48, 20.86], [-0.15, 0.23, 21.69], [-8.49, 2.29, 22.64], [-9.87, 4.16, 23.82], [-8.26, 1.24, 22.96], [-8.01, 0.16, 23.33], [-4.42, 1.3, 46.56], [-3.56, 3.9, 45.29], [-6.1, 4.59, 45.38], [-4.49, 0.65, 44.89], [-7.02, 3.16, 44.53], [-5.42, 2.24, 44.15], [-7.86, 1.47, 44.25], [-7.18, 3.94, 42.85], [-4.66, 4.95, 43.01], [-6.44, 1.56, 41.67], [-3.91, 2.29, 41.7], [-7.35, 3.15, 41.09], [-4.81, 0.67, 41.18], [-8.22, 4.78, 40.64], [-5.73, 4.03, 40.6], [-4.91, 1.38, 39.35], [-7.54, 2.44, 39.35], [-4.22, 4.01, 38.06], [-6.71, 4.76, 38.1], [-5.1, 0.67, 37.58], [-7.62, 3.15, 37.58], [-5.99, 2.3, 37.1], [-3.49, 1.55, 37.06], [-7.71, 3.86, 35.8], [-5.3, 4.93, 35.81], [-7.02, 1.52, 34.52], [-4.48, 2.27, 34.56], [-7.9, 3.15, 34.04], [-5.39, 0.67, 34.04], [-3.75, 4.78, 33.56], [-6.29, 4.03, 33.52], [-5.47, 1.38, 32.26], [-8.1, 2.44, 32.27], [-4.78, 4.01, 30.97], [-7.28, 4.76, 31.01], [-5.67, 0.67, 30.49], [-8.2, 3.15, 30.47], [-6.59, 2.26, 29.99], [-4.07, 1.55, 29.97], [-8.33, 3.84, 28.68], [-5.8, 4.94, 28.71], [-7.56, 1.57, 27.49], [-5.07, 2.3, 27.4], [-8.54, 3.14, 26.88], [-6.0, 0.68, 26.96], [-4.4, 4.77, 26.35], [-6.91, 4.11, 26.36], [-3.53, 2.6, 25.08], [-9.46, 1.3, 46.56], [-8.6, 3.9, 45.29], [-1.06, 4.59, 45.38], [-9.53, 0.65, 44.89], [-1.99, 3.16, 44.53], [-0.38, 2.24, 44.15], [-2.82, 1.47, 44.25], [-2.15, 3.94, 42.85], [-9.7, 4.95, 43.01], [-1.4, 1.56, 41.67], [-8.95, 2.29, 41.7], [-2.31, 3.15, 41.09], [-9.85, 0.67, 41.18], [-3.19, 4.78, 40.64], [-0.69, 4.03, 40.6], [-9.95, 1.38, 39.35], [-2.5, 2.44, 39.35], [-9.26, 4.01, 38.06], [-1.67, 4.76, 38.1], [-0.06, 0.67, 37.58], [-2.59, 3.15, 37.58], [-0.95, 2.3, 37.1], [-8.53, 1.55, 37.06], [-2.67, 3.86, 35.8], [-0.26, 4.93, 35.81], [-1.98, 1.52, 34.52], [-9.51, 2.27, 34.56], [-2.87, 3.15, 34.04], [-0.35, 0.67, 34.04], [-8.79, 4.78, 33.56], [-1.25, 4.03, 33.52], [-0.43, 1.38, 32.26], [-3.06, 2.44, 32.27], [-9.82, 4.01, 30.97], [-2.24, 4.76, 31.01], [-0.63, 0.67, 30.5], [-3.16, 3.15, 30.48], [-1.55, 2.26, 29.99], [-9.11, 1.54, 29.97], [-3.3, 3.84, 28.69], [-0.81, 4.93, 28.74], [-2.57, 1.55, 27.41], [-0.09, 2.31, 27.52], [-3.46, 3.16, 26.9], [-0.93, 0.71, 26.99], [-9.45, 4.82, 26.42], [-1.87, 4.1, 26.4], [-8.74, 2.59, 25.19]], "largest_force_eV_per_A": 0.101}, "notes_on_the_results": {"known_limit": "An outer plane is only partly filled on TeO₃(01-12) (which keeps O of a plane of O₂). Such a face's bare levels may be far from a real surface's, and so may the line-up where the crystals hardly bond. The comparison with measurements didn't count these among its partly filled polar planes. The crystals have begun to react or mix, which the values include, where atoms have lost at least half of their shortest bonds to their own crystal and are bonded to the other: 2 F of NaHF₂ (from H to Te). Our DFT code often warns that a k-mesh, which is shifted off Γ, lacks the crystal's symmetry. For 107 bulk crystals with that warning, the HSE06 gaps were within 0.1 eV of VASP's. Its effect on the slabs is untested.", "warnings": ["Alone, the slab of TeO₃ has states deep in its gap, as a face that isn't fully reconstructed does. Its bare levels, the dipole and the work may therefore be far from a real surface's.", "The interface has rearranged, moving an atom of Na in NaHF₂ by 1.7 Å. The work includes that, and another search could end elsewhere."]}, "run_times": ["structure search with the learned potential PET-MAD and D3 (180 atoms): 725 s on 16 vCPUs (AMD EPYC).", "r²SCAN+rVV10 potentials and edges of a bulk crystal in our DFT code, 2 runs (4 to 8 atoms): 4 to 7 s each on 16 vCPUs (AMD EPYC, Intel Xeon).", "HSE06 band edges of a bulk crystal in our DFT code, 2 runs (4 to 8 atoms): 9 to 11 s each on 16 vCPUs (AMD EPYC, Intel Xeon).", "r²SCAN+rVV10 relaxation of a slab in our DFT code, 3 runs (84 to 180 atoms): 50 to 984 s each on 16 vCPUs (AMD EPYC).", "r²SCAN+rVV10 single point of a slab in our DFT code, 3 runs (84 to 180 atoms): 15 to 154 s each on 16 vCPUs (AMD EPYC, Intel Xeon)."]}